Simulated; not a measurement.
{"material": "Immm CsO(011) on I4/mmm Ba₄Sb₂O(101)", "family": "junctions of semiconductors and insulators", "design": {"substrate": "Ba4Sb2O", "film": "CsO", "fit": 1}, "method": "One abrupt interface between two stoichiometric slabs in vacuum, at 0 K, with the film strained to the substrate. Indices are on the axes of each space group's standard setting. Each crystal was relaxed beforehand in r²SCAN+rVV10 in VASP. The learned potential PET-MAD ranked its faces and endings, and with D3 chose the arrangement, and but for magnetic metals and some other magnets set the film's thinning and inner displacements and each slab's far face, which DFT holds as they are. r²SCAN+rVV10 in our DFT code (PAW, 480 eV, dipole correction) relaxed up to 6 Å on each side of the interface, and the same atoms of each slab alone, for up to three pairs of endings. The values are those of the pair with the highest work of separation less the cost of its two cuts, which is the potential's less what the bare slabs gain in DFT. Band edges are those of the unstrained bulk crystals in HSE06, plus any spin–orbit shift from r²SCAN in VASP, lined up by the atoms' potentials in each slab's middle, and followed to the interface along any field there.", "check_against_measurements": {"summary": "The valence offsets were compared with published measurements on 103 pairs, whatever face was measured, and the conduction offsets on 40, many of them derived from measured gaps. They were 0.91 and 0.93 eV off (root mean square). Half of the valence offsets were within 0.38 eV, but 19 missed by over 1 eV, and the worst by 3.9 eV. Sorted afterwards, those with a face that is said to be made neutral by a partly filled plane, or with a warning of a field, did no better than predicting no change, and those with a gap of over 6 eV were about 1.2 eV off. The work and the dipole are unchecked. About a fifth of the library was added after this comparison: most of its magnets, ordered alloys and semimetals, every crystal of over 24 atoms, and those with Pr, Nd or a noble gas.", "properties": {"valence offset": {"bar": "missed, with a mean error in a change of 0.92 eV, against a bar of 0.35 and 1.76 for predicting no change", "least_change_taken_as_resolved": "0.95 eV"}, "conduction offset": {"bar": "missed, with a mean error in a change of 0.70 eV, against a bar of 0.35 and 1.42 for predicting no change", "least_change_taken_as_resolved": "0.95 eV"}}}, "known_limit": "Our DFT code often warns that a k-mesh, which is shifted off Γ, lacks the crystal's symmetry. For 107 bulk crystals with that warning, the HSE06 gaps were within 0.1 eV of VASP's. Its effect on the slabs is untested.", "warnings": ["Nothing tests how far the two crystals would react in time, or whether this interface could be grown. Other faces, endings or oxygen contents can give very different values."], "caution": "Some of these results are doubtful; see the notes after them.", "substrate": {"formula": "Ba4Sb2O", "space_group": "I4/mmm", "lattice_lengths_A": [5.251, 5.251, 18.231], "face": "(101)", "cells_in_the_ending": 1, "outer_planes_before_relaxing": "BaO, Ba at 0.9 Å, Sb at 1.8 Å, Ba at 2.5 Å", "on_the_relaxed_bare_face": "each element's outermost atom lies at a depth of 0.0 Å for Ba, 0.2 Å for O and 1.9 Å for Sb", "hse06_gap_eV": 0.96, "r2scan_rvv10_gap_without_spin_orbit_coupling_eV": 0.91, "spin_orbit_coupling_included": true, "bare_ionisation_energy_eV": 2.07, "bare_electron_affinity_eV": 1.12}, "film": {"formula": "CsO", "space_group": "Immm", "lattice_lengths_A": [4.281, 6.384, 7.485], "face": "(011)", "cells_in_the_ending": 1, "outer_planes_before_relaxing": "Cs, O at 0.6 Å, O at 1.8 Å, Cs at 2.4 Å", "on_the_relaxed_bare_face": "each element's outermost atom lies at a depth of 0.0 Å for Cs and 0.7 Å for O", "note": "The lattice lengths are the unstrained crystal's, and the bare levels the strained film's.", "hse06_gap_eV": 3.23, "r2scan_rvv10_gap_without_spin_orbit_coupling_eV": 2.08, "spin_orbit_coupling_included": true, "bare_ionisation_energy_eV": 2.49, "bare_electron_affinity_eV": -0.74}, "fit": "7 cells of CsO(011) on 3 of Ba₄Sb₂O(101), with [01-1] along [1-1-1], in 149.4 Å² and 217 atoms; the film is strained by +3.2% and −1.8% in the plane and −0.2% along its normal", "values": {"valence_offset_eV": -1.41, "conduction_offset_eV": 0.86, "work_of_separation_J_per_m2": 0.42, "shortest_distance_across_A": 2.51, "interface_dipole_eV": -1.0, "alignment": "straddling (type I), with the lower conduction edge in Ba₄Sb₂O and the higher valence edge in Ba₄Sb₂O"}, "standard_errors": {"work_of_separation_J_per_m2": 0.01, "valence_offset_eV": 0.15, "conduction_offset_eV": 0.15, "interface_dipole_eV": 0.16, "shortest_distance_across_A": 0.01}, "definitions": {"valence_offset_eV": "The film's valence edge less the substrate's.", "conduction_offset_eV": "The film's conduction edge less the substrate's.", "work_of_separation_J_per_m2": "The energy to part the interface into two relaxed slabs, with the film still strained.", "shortest_distance_across_A": "The shortest distance between an atom of the substrate and one of the film.", "interface_dipole_eV": "How far joining raises the film's levels against the substrate's, from where a common vacuum level puts them.", "standard_errors": "Rough allowances for tied endings, a field in a slab, charge in r²SCAN's bands or a semimetal's gap on the k-mesh. They aren't statistical, and leave out the method's own error."}, "search": ["the learned potential PET-MAD, with D3's dispersion, relaxed 32 placings of 2 pairs of endings, and has a work of separation of 0.40 J/m² for this one", "Ba₄Sb₂O ends, before relaxing and in one cell of its face, in BaO, Ba at 0.9 Å, Sb at 1.8 Å, Ba at 2.5 Å", "CsO ends, before relaxing and in one cell of its face, in Cs, O at 0.6 Å, O at 1.8 Å, Cs at 2.4 Å"], "other_endings": ["in the same DFT with Ba₄Sb₂O ending in Ba, Sb at 1.0 Å, Ba at 1.7 Å, Sb at 2.4 Å, which ranks 0.01 J/m² behind: valence offset −1.12 eV, conduction offset +1.15 eV, dipole −1.31 eV and work of separation 0.41 J/m², with a bare ionisation energy of 2.68 eV for Ba₄Sb₂O and O–Ba nearest across (its joined cell's furthest atom, of O, moved 1.11 Å; less sure, for a field in a slab)", "another pair of endings ties with the first, in this ranking or in the potential's alone, so its values could have come first"], "bonding": "shortest distance across 2.51 Å (O–Ba, the film's atom first); contacts within 1.17 times their covalent radii and 0.7 Å of both atoms' shortest: O–Ba 2.0 per nm² at 2.51–2.53 Å, Cs–O 2.0 per nm² at 2.89–3.33 Å, Cs–Sb 2.0 per nm² at 3.88–4.20 Å, Cs–Ba 2.0 per nm² at 3.90–4.42 Å", "structure": {"cell_A": [[2.626, 9.486, 0.0], [-15.754, 0.0, 0.0], [0.0, 0.0, 57.6]], "symbols": "Ba Sb Ba Sb Ba Ba O Ba Sb Ba Sb Ba Ba O Ba Sb Ba Sb Ba Ba O Ba Sb Ba Sb Ba Ba O Ba Sb Ba Sb Ba Ba O Ba Sb Ba Sb Ba Ba O Ba Sb Ba Sb Ba Ba O Ba Sb Ba Sb Ba Ba O Ba Sb Ba Sb Ba Ba O Ba Sb Ba Sb Ba Ba O Ba Sb Ba Sb Ba Ba O Ba Sb Ba Sb Ba Ba O Ba Sb Ba Sb Ba Ba O Ba Sb Ba Sb Ba Ba O Ba Sb Ba Sb Ba Ba O Cs O O Cs Cs O O Cs Cs O O Cs Cs O O Cs Cs O O Cs Cs O O Cs Cs O O Cs Cs O O Cs Cs O O Cs Cs O O Cs Cs O O Cs Cs O O Cs Cs O O Cs Cs O O Cs Cs O O Cs Cs O O Cs Cs O O Cs Cs O O Cs Cs O O Cs Cs O O Cs Cs O O Cs Cs O O Cs Cs O O Cs Cs O O Cs Cs O O Cs Cs O O Cs Cs O O Cs Cs O O Cs", "substrate_atoms": 105, "positions_from_the_learned_potential_A": [[-7.88, 0.87, 7.21], [-7.88, 3.95, 8.13], [-10.51, 6.23, 8.24], [-7.88, 8.86, 8.94], [-10.51, 2.65, 10.24], [-7.88, 5.84, 10.96], [-10.51, 6.11, 10.85], [-10.5, 8.69, 11.72], [-7.88, 2.68, 12.77], [-10.5, 5.09, 13.46], [-7.88, 7.5, 14.16], [-10.5, 1.37, 15.13], [-7.88, 4.36, 15.99], [-10.5, 4.36, 15.99], [-10.5, 7.35, 16.85], [-7.88, 1.22, 17.81], [-10.5, 3.63, 18.51], [-7.88, 6.04, 19.2], [-7.88, 9.41, 20.17], [-7.88, 2.91, 21.03], [-10.5, 2.91, 21.03], [-10.5, 5.89, 21.89], [-10.5, 9.26, 22.86], [-10.5, 2.18, 23.56], [-7.88, 4.59, 24.25], [-7.88, 7.95, 25.22], [-7.88, 1.45, 26.08], [-10.5, 1.45, 26.08], [-10.54, 4.33, 26.85], [-10.59, 7.81, 27.69], [-10.44, 0.84, 28.74], [-7.91, 3.11, 29.33], [-8.0, 6.51, 29.34], [-5.52, 8.6, 31.39], [-8.04, 8.58, 30.72], [-2.63, 0.87, 7.21], [-2.63, 3.95, 8.13], [-5.25, 6.23, 8.24], [-2.63, 8.86, 8.94], [-5.25, 2.65, 10.24], [-2.63, 5.84, 10.96], [-5.25, 6.11, 10.85], [-5.25, 8.69, 11.72], [-2.63, 2.68, 12.77], [-5.25, 5.09, 13.46], [-2.63, 7.5, 14.16], [-5.25, 1.37, 15.13], [-2.63, 4.36, 15.99], [-5.25, 4.36, 15.99], [-5.25, 7.35, 16.85], [-2.63, 1.22, 17.81], [-5.25, 3.63, 18.51], [-2.63, 6.04, 19.2], [-2.63, 9.41, 20.17], [-2.63, 2.91, 21.03], [-5.25, 2.91, 21.03], [-5.25, 5.89, 21.89], [-5.25, 9.26, 22.86], [-5.25, 2.18, 23.56], [-2.63, 4.59, 24.25], [-2.63, 7.95, 25.22], [-2.63, 1.45, 26.08], [-5.25, 1.45, 26.08], [-5.21, 4.29, 26.93], [-5.22, 7.75, 27.78], [-5.35, 0.83, 28.94], [-2.58, 3.14, 29.29], [-2.51, 6.63, 29.78], [-2.11, 0.3, 31.27], [-2.97, 8.73, 30.91], [-13.13, 0.87, 7.21], [-13.13, 3.95, 8.13], [-0.0, 6.23, 8.24], [-13.14, 8.86, 8.94], [-0.0, 2.65, 10.24], [-13.13, 5.84, 10.96], [-0.0, 6.11, 10.85], [-0.0, 8.69, 11.72], [-13.13, 2.68, 12.77], [0.0, 5.09, 13.46], [-13.13, 7.5, 14.16], [-0.0, 1.37, 15.13], [-13.13, 4.36, 15.99], [-0.0, 4.36, 15.99], [0.0, 7.35, 16.85], [-13.13, 1.22, 17.81], [-0.0, 3.63, 18.51], [-13.13, 6.04, 19.2], [-13.13, 9.41, 20.17], [-13.13, 2.91, 21.03], [0.0, 2.91, 21.03], [0.0, 5.89, 21.89], [-0.0, 9.26, 22.86], [-0.0, 2.18, 23.56], [-13.13, 4.59, 24.25], [-13.13, 7.95, 25.22], [-13.13, 1.45, 26.08], [0.0, 1.45, 26.08], [-0.02, 4.44, 26.87], [0.03, 7.86, 27.87], [0.08, 0.88, 28.6], [-13.13, 3.1, 29.27], [-13.11, 6.58, 29.64], [-10.46, 9.41, 31.2], [-13.01, 8.8, 30.81], [-0.88, 4.07, 50.39], [-0.11, 7.06, 49.68], [-3.17, 3.95, 48.56], [-2.41, 6.88, 47.93], [-3.06, 4.07, 45.47], [-2.29, 7.0, 44.85], [-2.0, 7.93, 43.7], [-0.49, 5.44, 43.07], [-1.2, 2.65, 40.63], [-0.44, 5.57, 40.0], [-0.15, 6.51, 38.85], [-2.76, 5.36, 38.23], [-0.19, 6.5, 35.73], [-2.68, 5.24, 34.94], [-2.41, 6.3, 33.91], [-0.69, 4.08, 32.93], [-5.01, 5.43, 50.39], [-4.23, 8.41, 49.68], [-7.3, 5.31, 48.56], [-6.54, 8.24, 47.93], [-7.18, 5.43, 45.47], [-6.42, 8.36, 44.85], [-6.13, 9.29, 43.7], [-4.61, 6.79, 43.07], [-5.33, 4.0, 40.63], [-4.56, 6.93, 40.0], [-4.27, 7.86, 38.85], [-6.88, 6.72, 38.23], [-4.2, 7.69, 35.74], [-6.62, 6.79, 34.75], [-6.19, 7.63, 33.61], [-4.82, 4.86, 32.96], [-4.26, 0.01, 50.39], [-3.48, 2.99, 49.68], [-3.92, 9.37, 48.56], [-5.79, 2.81, 47.93], [-6.43, 0.01, 45.47], [-5.67, 2.94, 44.85], [-5.38, 3.87, 43.7], [-3.86, 1.37, 43.07], [-1.95, 8.07, 40.63], [-3.81, 1.51, 40.0], [-3.52, 2.44, 38.85], [-6.13, 1.3, 38.23], [-3.31, 2.52, 35.73], [-6.21, 1.53, 35.27], [-5.72, 2.48, 34.23], [-2.04, 9.32, 33.59], [-9.13, 6.78, 50.39], [-10.98, 0.28, 49.68], [-11.42, 6.66, 48.56], [-13.29, 0.1, 47.93], [-11.31, 6.78, 45.47], [-13.17, 0.22, 44.85], [-12.88, 1.16, 43.7], [-8.74, 8.15, 43.07], [-9.45, 5.36, 40.63], [-8.69, 8.28, 40.0], [-8.4, 9.22, 38.85], [-11.01, 8.07, 38.23], [-8.01, 9.42, 35.41], [-10.65, 8.36, 34.98], [-10.48, 9.14, 33.72], [-8.94, 6.53, 33.16], [-8.38, 1.36, 50.39], [-7.61, 4.34, 49.68], [-10.67, 1.24, 48.56], [-9.91, 4.17, 47.93], [-10.56, 1.36, 45.47], [-9.79, 4.29, 44.85], [-9.5, 5.22, 43.7], [-7.99, 2.72, 43.07], [-6.08, 9.42, 40.63], [-7.94, 2.86, 40.0], [-7.65, 3.8, 38.85], [-10.26, 2.65, 38.23], [-7.44, 4.04, 35.93], [-10.14, 2.96, 35.17], [-9.82, 4.1, 34.27], [-8.27, 2.15, 33.09], [-13.26, 8.14, 50.39], [-15.11, 1.63, 49.68], [0.21, 8.02, 48.56], [-1.66, 1.46, 47.93], [0.32, 8.14, 45.47], [-1.54, 1.58, 44.85], [-1.25, 2.51, 43.7], [-15.49, 0.01, 43.07], [-13.58, 6.71, 40.63], [-15.44, 0.15, 40.0], [-15.15, 1.09, 38.85], [0.62, 9.43, 38.23], [-15.01, 1.27, 35.54], [0.7, 9.47, 35.04], [-1.78, 0.7, 33.75], [-13.14, 7.78, 33.6], [-12.51, 2.72, 50.39], [-11.74, 5.7, 49.68], [-14.8, 2.6, 48.56], [-14.04, 5.53, 47.93], [-14.68, 2.72, 45.47], [-13.92, 5.65, 44.85], [-13.63, 6.58, 43.7], [-12.12, 4.08, 43.07], [-12.83, 1.29, 40.63], [-12.06, 4.22, 40.0], [-11.77, 5.15, 38.85], [-14.39, 4.01, 38.23], [-11.7, 5.3, 35.94], [-14.32, 4.03, 35.06], [-13.98, 5.16, 34.15], [-12.3, 3.09, 33.14]], "relaxed_positions_A": [[-7.88, 0.87, 7.21], [-7.88, 3.95, 8.13], [-10.51, 6.23, 8.24], [-7.88, 8.86, 8.94], [-10.51, 2.65, 10.24], [-7.88, 5.84, 10.96], [-10.51, 6.11, 10.85], [-10.5, 8.69, 11.72], [-7.88, 2.68, 12.77], [-10.5, 5.09, 13.46], [-7.88, 7.5, 14.16], [-10.5, 1.37, 15.13], [-7.88, 4.36, 15.99], [-10.5, 4.36, 15.99], [-10.5, 7.35, 16.85], [-7.88, 1.22, 17.81], [-10.5, 3.63, 18.51], [-7.88, 6.04, 19.2], [-7.88, 9.41, 20.17], [-7.88, 2.91, 21.03], [-10.5, 2.91, 21.03], [-10.5, 5.89, 21.89], [-10.5, 9.26, 22.86], [-10.5, 2.18, 23.56], [-7.88, 4.59, 24.25], [-7.88, 7.95, 25.22], [-7.88, 1.45, 26.08], [-10.5, 1.45, 26.08], [-10.53, 4.31, 26.86], [-10.58, 7.81, 27.7], [-10.45, 0.82, 28.74], [-7.92, 3.09, 29.32], [-8.01, 6.5, 29.39], [-5.52, 8.6, 31.4], [-8.04, 8.6, 30.73], [-2.63, 0.87, 7.21], [-2.63, 3.95, 8.13], [-5.25, 6.23, 8.24], [-2.63, 8.86, 8.94], [-5.25, 2.65, 10.24], [-2.63, 5.84, 10.96], [-5.25, 6.11, 10.85], [-5.25, 8.69, 11.72], [-2.63, 2.68, 12.77], [-5.25, 5.09, 13.46], [-2.63, 7.5, 14.16], [-5.25, 1.37, 15.13], [-2.63, 4.36, 15.99], [-5.25, 4.36, 15.99], [-5.25, 7.35, 16.85], [-2.63, 1.22, 17.81], [-5.25, 3.63, 18.51], [-2.63, 6.04, 19.2], [-2.63, 9.41, 20.17], [-2.63, 2.91, 21.03], [-5.25, 2.91, 21.03], [-5.25, 5.89, 21.89], [-5.25, 9.26, 22.86], [-5.25, 2.18, 23.56], [-2.63, 4.59, 24.25], [-2.63, 7.95, 25.22], [-2.63, 1.45, 26.08], [-5.25, 1.45, 26.08], [-5.21, 4.28, 26.93], [-5.23, 7.74, 27.8], [-5.35, 0.82, 28.94], [-2.58, 3.12, 29.31], [-2.52, 6.61, 29.81], [-2.11, 0.27, 31.28], [-2.98, 8.73, 30.9], [-13.13, 0.87, 7.21], [-13.13, 3.95, 8.13], [-0.0, 6.23, 8.24], [-13.14, 8.86, 8.94], [-0.0, 2.65, 10.24], [-13.13, 5.84, 10.96], [-0.0, 6.11, 10.85], [-0.0, 8.69, 11.72], [-13.13, 2.68, 12.77], [0.0, 5.09, 13.46], [-13.13, 7.5, 14.16], [0.0, 1.37, 15.13], [-13.13, 4.36, 15.99], [0.0, 4.36, 15.99], [0.0, 7.35, 16.85], [-13.13, 1.22, 17.81], [0.0, 3.63, 18.51], [-13.13, 6.04, 19.2], [-13.13, 9.41, 20.17], [-13.13, 2.91, 21.03], [0.0, 2.91, 21.03], [0.0, 5.89, 21.89], [0.0, 9.26, 22.86], [0.0, 2.18, 23.56], [-13.13, 4.59, 24.25], [-13.13, 7.95, 25.22], [-13.13, 1.45, 26.08], [0.0, 1.45, 26.08], [-0.02, 4.41, 26.88], [0.02, 7.85, 27.88], [0.07, 0.87, 28.6], [-13.13, 3.09, 29.28], [-13.11, 6.57, 29.65], [-10.48, 9.4, 31.22], [-13.01, 8.79, 30.82], [-0.87, 4.1, 50.34], [-0.1, 7.08, 49.63], [-3.16, 3.98, 48.52], [-2.4, 6.91, 47.89], [-3.04, 4.1, 45.43], [-2.28, 7.03, 44.8], [-1.99, 7.96, 43.66], [-0.48, 5.46, 43.03], [-1.19, 2.67, 40.58], [-0.43, 5.6, 39.96], [-0.13, 6.53, 38.81], [-2.75, 5.39, 38.18], [-0.19, 6.53, 35.72], [-2.67, 5.26, 34.91], [-2.41, 6.34, 33.92], [-0.67, 4.09, 32.93], [-5.0, 5.45, 50.34], [-4.22, 8.44, 49.63], [-7.28, 5.33, 48.52], [-6.53, 8.26, 47.89], [-7.17, 5.45, 45.43], [-6.41, 8.38, 44.8], [-6.12, 9.31, 43.66], [-4.6, 6.82, 43.03], [-5.31, 4.03, 40.58], [-4.55, 6.96, 39.96], [-4.26, 7.89, 38.81], [-6.87, 6.74, 38.18], [-4.22, 7.72, 35.7], [-6.63, 6.76, 34.74], [-6.21, 7.59, 33.6], [-4.81, 4.86, 32.94], [-4.25, 0.03, 50.34], [-3.47, 3.02, 49.63], [-3.91, 9.4, 48.52], [-5.78, 2.84, 47.89], [-6.42, 0.03, 45.43], [-5.66, 2.96, 44.8], [-5.37, 3.89, 43.66], [-3.85, 1.39, 43.03], [-1.94, 8.09, 40.58], [-3.8, 1.53, 39.96], [-3.51, 2.47, 38.81], [-6.12, 1.32, 38.18], [-3.28, 2.54, 35.68], [-6.17, 1.54, 35.26], [-5.7, 2.5, 34.22], [-2.05, 9.32, 33.56], [-9.12, 6.81, 50.34], [-10.97, 0.3, 49.63], [-11.41, 6.69, 48.52], [-13.28, 0.13, 47.89], [-11.3, 6.81, 45.43], [-13.16, 0.25, 44.8], [-12.87, 1.18, 43.66], [-8.73, 8.17, 43.03], [-9.44, 5.38, 40.58], [-8.68, 8.31, 39.96], [-8.39, 9.24, 38.81], [-11.0, 8.1, 38.18], [-8.01, 9.43, 35.37], [-10.65, 8.36, 35.01], [-10.49, 9.09, 33.73], [-8.96, 6.53, 33.17], [-8.37, 1.39, 50.34], [-7.6, 4.37, 49.63], [-10.66, 1.27, 48.52], [-9.9, 4.2, 47.89], [-10.55, 1.39, 45.43], [-9.78, 4.32, 44.8], [-9.49, 5.25, 43.66], [-7.98, 2.75, 43.03], [-6.06, 9.45, 40.58], [-7.93, 2.89, 39.96], [-7.64, 3.82, 38.81], [-10.25, 2.68, 38.18], [-7.41, 4.06, 35.9], [-10.12, 2.95, 35.15], [-9.8, 4.11, 34.29], [-8.24, 2.16, 33.08], [-13.25, 8.16, 50.34], [-15.1, 1.66, 49.63], [0.22, 8.04, 48.52], [-1.65, 1.48, 47.89], [0.33, 8.16, 45.43], [-1.53, 1.61, 44.8], [-1.24, 2.54, 43.66], [-15.48, 0.04, 43.03], [-13.57, 6.74, 40.58], [-15.43, 0.18, 39.96], [-15.14, 1.11, 38.81], [0.63, 9.46, 38.18], [-15.0, 1.27, 35.51], [0.71, 9.47, 35.06], [-1.78, 0.64, 33.74], [-13.13, 7.76, 33.61], [-12.5, 2.74, 50.34], [-11.72, 5.73, 49.63], [-14.79, 2.62, 48.52], [-14.03, 5.55, 47.89], [-14.67, 2.74, 45.43], [-13.91, 5.67, 44.8], [-13.62, 6.6, 43.66], [-12.1, 4.11, 43.03], [-12.82, 1.32, 40.58], [-12.05, 4.24, 39.96], [-11.76, 5.18, 38.81], [-14.37, 4.03, 38.18], [-11.69, 5.31, 35.92], [-14.32, 4.01, 35.03], [-13.97, 5.17, 34.18], [-12.27, 3.1, 33.12]], "largest_force_eV_per_A": 0.048}, "notes_on_the_results": {"warnings": ["The slab of Ba₄Sb₂O carries a field, by which its levels are put 0.13 eV higher at the interface than in its middle. The values are less sure for that.", "The crystals have begun to react or mix, and the values include that. These atoms have lost at least half of their shortest bonds to their own crystal, and are bonded to the other: 1 Ba of Ba₄Sb₂O (from O to O)."]}, "run_times": ["structure search with the learned potential PET-MAD and D3 (217 atoms): 394 s on 16 vCPUs (AMD EPYC).", "r²SCAN+rVV10 potentials and edges of a bulk crystal in our DFT code, 2 runs (4 to 7 atoms): 7 to 12 s each on 16 vCPUs (AMD EPYC).", "HSE06 band edges of a bulk crystal in our DFT code, 2 runs (4 to 7 atoms): 7 to 8 s each on 16 vCPUs (AMD EPYC).", "r²SCAN+rVV10 relaxation of a slab in our DFT code, 5 runs (105 to 217 atoms): 271 to 2,032 s each on 16 vCPUs (AMD EPYC, Intel Xeon).", "r²SCAN+rVV10 single point of a slab in our DFT code, 5 runs (105 to 217 atoms): 77 to 629 s each on 16 vCPUs (AMD EPYC, Intel Xeon)."]}